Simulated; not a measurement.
{"series": "A monolayer of CuInP₂S₆, of CuInP₂S₆'s type", "what_changes": "the density of added electrons", "about": "These values are gathered from the members' own records, and the series may have further members that aren't given here. A pair of members is compared in the methods that have both. The methods disagree on it if two put it in opposite orders, each by more than any stated margin, and it's otherwise too close to tell if one is within that margin. Signs are counted likewise. A percentage is null where the mean size is within the margin. Agreement between methods doesn't show that they're right.", "quantities": [{"quantity": "the potential's step in the polar form, in mV", "methods_and_checks": ["Plane-wave PAW DFT in VASP, for free-standing layers with static nuclei, each in its method's own structure. Each layer's type of structure is assumed, and it may never have been made in that form. A step is the electrostatic potential in the vacuum above less that below. The top of the reversal is the highest point of the path by which every cell reverses at once, with the lattice held and with no field or carriers. The response to carriers wasn't checked against measurements in these layers. The atoms are held."], "members": [{"member": "−10×10¹³ electrons/cm²", "r²SCAN+rVV10": 549.0, "PBEsol": 466.7, "PBEsol with spin–orbit coupling": 468.0, "LDA": 455.0}, {"member": "−3×10¹³ electrons/cm²", "r²SCAN+rVV10": 528.2, "PBEsol": 451.1, "PBEsol with spin–orbit coupling": 452.3, "LDA": 438.8}, {"member": "−1×10¹³ electrons/cm²", "r²SCAN+rVV10": 506.0, "PBEsol": 433.4, "PBEsol with spin–orbit coupling": 433.8, "LDA": 416.5}, {"member": "0×10¹³ electrons/cm²", "r²SCAN+rVV10": 484.7, "PBEsol": 416.0, "PBEsol with spin–orbit coupling": 415.7, "LDA": 397.3}, {"member": "+1×10¹³ electrons/cm²", "r²SCAN+rVV10": 475.0, "PBEsol": 407.6, "PBEsol with spin–orbit coupling": 407.3, "LDA": 390.8}, {"member": "+3×10¹³ electrons/cm²", "r²SCAN+rVV10": 455.9, "PBEsol": 391.3, "PBEsol with spin–orbit coupling": 390.9, "LDA": 377.6}], "agreement": {"margin": 0.5, "all methods": {"on_each_member's_sign": {"agree": 6, "disagree": 0}, "on_each_pair's_order": {"agree": 15, "disagree": 0}}, "PBEsol against r²SCAN+rVV10": {"on_each_member's_sign": {"agree": 6, "disagree": 0}, "on_each_pair's_order": {"agree": 15, "disagree": 0}, "mean_difference": -72.1, "mean_absolute_difference_as_percent_of_the_mean_size": 14.4, "mean_absolute_difference_in_changes_between_members_as_percent_of_their_mean_size": 18.8}, "PBEsol with spin–orbit coupling against r²SCAN+rVV10": {"on_each_member's_sign": {"agree": 6, "disagree": 0}, "on_each_pair's_order": {"agree": 15, "disagree": 0}, "mean_difference": -71.8, "mean_absolute_difference_as_percent_of_the_mean_size": 14.4, "mean_absolute_difference_in_changes_between_members_as_percent_of_their_mean_size": 16.7}, "LDA against r²SCAN+rVV10": {"on_each_member's_sign": {"agree": 6, "disagree": 0}, "on_each_pair's_order": {"agree": 15, "disagree": 0}, "mean_difference": -87.1, "mean_absolute_difference_as_percent_of_the_mean_size": 17.4, "mean_absolute_difference_in_changes_between_members_as_percent_of_their_mean_size": 14.9}}}, {"quantity": "the energy of the top of the reversal over the polar form, in meV per cell", "methods_and_checks": ["Plane-wave PAW DFT in VASP, for free-standing layers with static nuclei, each in its method's own structure. Each layer's type of structure is assumed, and it may never have been made in that form. A step is the electrostatic potential in the vacuum above less that below. The top of the reversal is the highest point of the path by which every cell reverses at once, with the lattice held and with no field or carriers. The response to carriers wasn't checked against measurements in these layers. The atoms are held."], "members": [{"member": "−10×10¹³ electrons/cm²", "r²SCAN+rVV10": 57.19, "PBEsol": 44.33, "LDA": 38.52}, {"member": "−3×10¹³ electrons/cm²", "r²SCAN+rVV10": 180.63, "PBEsol": 158.93, "LDA": 157.02}, {"member": "−1×10¹³ electrons/cm²", "r²SCAN+rVV10": 223.47, "PBEsol": 197.45, "LDA": 195.11}, {"member": "0×10¹³ electrons/cm²", "r²SCAN+rVV10": 246.04, "PBEsol": 217.54, "LDA": 214.53}, {"member": "+1×10¹³ electrons/cm²", "r²SCAN+rVV10": 244.42, "PBEsol": 216.62, "LDA": 211.27}, {"member": "+3×10¹³ electrons/cm²", "r²SCAN+rVV10": 239.15, "PBEsol": 212.11, "LDA": 202.02}], "agreement": {"margin": 0.05, "all methods": {"on_each_member's_sign": {"agree": 6, "disagree": 0}, "on_each_pair's_order": {"agree": 15, "disagree": 0}}, "PBEsol against r²SCAN+rVV10": {"on_each_member's_sign": {"agree": 6, "disagree": 0}, "on_each_pair's_order": {"agree": 15, "disagree": 0}, "mean_difference": -24.0, "mean_absolute_difference_as_percent_of_the_mean_size": 12.1, "mean_absolute_difference_in_changes_between_members_as_percent_of_their_mean_size": 8.5}, "LDA against r²SCAN+rVV10": {"on_each_member's_sign": {"agree": 6, "disagree": 0}, "on_each_pair's_order": {"agree": 15, "disagree": 0}, "mean_difference": -28.7, "mean_absolute_difference_as_percent_of_the_mean_size": 14.5, "mean_absolute_difference_in_changes_between_members_as_percent_of_their_mean_size": 10.8}}}]}